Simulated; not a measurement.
{"title": "Te (adatom) + Sb (top layer) → Te (top layer) + Sb (adatom), on Si(001)-2×1, with its top layer of Sb", "sort": "incorporation of an adatom", "process": "epitaxy on Si from the vapour, or its doping, pretreatment or contamination", "equation": "Te (adatom) + Sb (top layer) → Te (top layer) + Sb (adatom)", "surface": "Si(001)-2×1, with its top layer of Sb: rows of dimers, eight to a cell. It is clean.", "series": [{"series": "incorporation of an adatom, as the dopant changes (crystal: Si; face: (001)-2×1; cover: none; top layers: with its top layer of Sb)", "what_changes": "the dopant", "here": "Te"}, {"series": "incorporation of an adatom, as the top layers change (dopant: Te; crystal: Si; face: (001)-2×1; cover: none)", "what_changes": "the top layers", "here": "with its top layer of Sb"}], "method": {"slab": "The slab has 7 atomic layers, and was built at the bulk's r²SCAN+rVV10 lattice constants. Its lowest two layers are held, as is the underside's ending of H. The top's reconstruction and cover were chosen, and weren't tested against others. For this record DFT relaxed all but the 64 held atoms of the slab's 145 (Si₉₆Sb₁₆H₃₂Te), in a periodic cell of 15.37 by 15.37 Å at 90° (2.36 nm²) that is 25 Å high.", "dft": "Plane-wave PAW DFT in our DFT code, with a cutoff of 510 eV (around which the plane waves fade out), the single k-point (0.25, 0.25), Gaussian smearing of 0.02 eV and a dipole correction. Structures were converged on r²SCAN+rVV10's own forces, to 0.03 eV/Å unless a doubt says otherwise, by our optimiser, in which a learned potential only chooses the next point. Each energy is then a single point with a search for lower electronic states, magnetic ones included. The values in HSE06-D3(BJ), rev-vdW-DF2, RPBE and ωB97M-V are such single points on r²SCAN+rVV10's structures, and not those methods' own minima or saddles. RPBE has no dispersion term, so can put a state that dispersion binds, as it does a large adsorbed molecule, far too high.", "search": "Where a state's sites or forms were searched, that was done with the potential PET-MAD (PET-MAD-S 1.6, learned from r²SCAN without spin), with D3(BJ) added. DFT relaxed the lowest few, and its lowest is given, passing over any that were seen to have split or swapped atoms. A lower form may exist. Further starts, with the atom inside an opened dimer, were built by rule.", "warnings": "The optimiser's points go through the program's interface for dynamics, which can warn of a trajectory's energy whenever the search jumps to an unrelated structure. A real change of electronic state at a given structure shows against its single point, and is then listed as a doubt."}, "known_errors": ["This sort of energy hasn't been checked against measurements.", "On our structures, mostly of non-metals, VASP's single points repeated 133 of r²SCAN+rVV10's barriers to 0.008 eV on average (1% of their mean size), and 159 reaction energies to 0.012 eV (1%). A finer k-mesh moved such values by under 0.01 eV on average (under 1%), and by 0.17 eV at most.", "Energies are electronic ones, extrapolated to no smearing, with no zero-point, thermal or entropy terms and no spin–orbit coupling. They hold for this slab and coverage, and the slab's size wasn't varied for this case."], "values": [{"quantity": "incorporation energy", "definition": "The change in energy as an adatom of Te and one Sb atom of the top layer swap roles, which is negative where that is favoured. Each adatom is in the lowest place that was found near the site, other than those in which it enters the lattice, which can be lower, and apart from any that only this narrow cell allows. No path between the two was calculated.", "eV": {"r²SCAN+rVV10": 0.72, "HSE06-D3(BJ)": 0.72, "rev-vdW-DF2": 0.65, "RPBE": 0.64}, "agreement": "The slab's 3 methods with dispersion agree on the sign, and span 0.07 eV, or 10% of r²SCAN+rVV10's value. RPBE, without dispersion, has the same sign as r²SCAN+rVV10."}], "states": {"about": "All of these are r²SCAN+rVV10's, unless a key names another method. An atom's number is its place in the cell, and a bonded neighbour is any atom within about 1.3 times the sum of the covalent radii, which at a saddle can be a mere contact. Bader's charges are left out where their basins were doubtful, and on a slab with covalent bonds between like atoms, where their signs can mislead. Löwdin's are on another scale, and are too positive by the electrons that their orbitals miss, as their mean shows. A slab's gap and edges are those of the whole thin slab at its k-points, surface states and underside included, so they aren't the material's own. Those points omit Γ, so they can overstate even the slab's gap, and serve only to compare states. The dipole is the whole cell's, and is positive where its positive end is on top.", "each": [{"state": "Te as an adatom", "formula": "Si₉₆Sb₁₆H₃₂Te", "forms_relaxed_by_dft": 2, "bonded_neighbours_Å": {"Te145": "Sb12 2.78, Sb11 2.78", "Sb11": "Si27 2.57, Si23 2.57, Te145 2.78"}, "loewdin_charges_e": {"Te145": -0.12, "Sb11": 0.18, "mean of all atoms": 0.04}, "gap_eV": {"r²SCAN+rVV10": 1.82, "HSE06-D3(BJ)": 2.22}, "band_edges_from_the_vacuum_eV": {"r²SCAN+rVV10": {"highest_filled": -5.54, "lowest_empty": -3.72}, "HSE06-D3(BJ)": {"highest_filled": -5.73, "lowest_empty": -3.5}}, "dipole_e_Å": -0.21, "positions_Å": "Sb11 7.29 7.69 15.38; Sb12 11.93 7.69 15.38; Si23 7.73 5.75 13.75; Si27 7.73 9.62 13.75; Te145 9.61 7.69 16.92"}, {"state": "Te in the top layer, and the Sb atom that it displaced as an adatom nearby", "formula": "Si₉₆Sb₁₆H₃₂Te", "forms_relaxed_by_dft": 9, "bonded_neighbours_Å": {"Sb145": "Te11 2.79, Sb12 2.79", "Te11": "Si27 2.57, Si23 2.57, Sb145 2.79"}, "loewdin_charges_e": {"Sb145": -0.2, "Te11": 0.26, "mean of all atoms": 0.04}, "gap_eV": {"r²SCAN+rVV10": 1.17, "HSE06-D3(BJ)": 1.56}, "band_edges_from_the_vacuum_eV": {"r²SCAN+rVV10": {"highest_filled": -4.92, "lowest_empty": -3.75}, "HSE06-D3(BJ)": {"highest_filled": -5.1, "lowest_empty": -3.54}}, "dipole_e_Å": -0.25, "positions_Å": "Te11 7.44 7.69 15.31; Sb12 11.91 7.69 15.42; Si23 7.73 5.70 13.70; Si27 7.73 9.68 13.70; Sb145 9.63 7.69 17.03"}]}, "run_times": ["relaxations with the learned potential PET-MAD and D3(BJ), 2 runs (145 atoms): 264 to 632 s each on 8 vCPUs (Intel Xeon).", "r²SCAN+rVV10 relaxation in our DFT code, with the learned potential PET-MAD choosing the steps, 11 runs (145 atoms): 156 to 476 s each on 16 vCPUs (AMD EPYC, Intel Xeon).", "r²SCAN+rVV10 single point in our DFT code, with a search for lower electronic states, 11 runs (145 atoms): 126 to 361 s each on 16 vCPUs (AMD EPYC, AMD EPYC 9755, Intel Xeon).", "rev-vdW-DF2 single point in our DFT code, with a search for lower electronic states, 2 runs (145 atoms): 110 to 152 s each on 16 vCPUs (AMD EPYC, Intel Xeon).", "RPBE single point in our DFT code, with a search for lower electronic states, 2 runs (145 atoms): 138 to 139 s each on 16 vCPUs (Intel Xeon).", "HSE06-D3(BJ) single point in our DFT code, with a search for lower electronic states, 2 runs (145 atoms): 24 to 26 s each on one H100.", "ωB97M-V single point in our DFT code, with a search for lower electronic states (145 atoms): 118 s on one H100."]}